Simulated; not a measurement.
{"subject": "Segregation of Y to the (10-11)[1-210] symmetric tilt boundary of Ru (hcp)", "series": ["Guests at the (10-11)[1-210] symmetric tilt boundary of Ru (hcp), in which the guest changes", "Y at the grain boundaries of Ru (hcp), in which the boundary changes", "Y at the (10-11)[1-210] symmetric tilt boundary of hcp metals, in which the host changes"], "method": "Plane-wave PAW r²SCAN in our DFT code, at a cutoff of 450 eV, with no spin–orbit coupling, zero-point energy or entropy. The periodic cell has 140 sites and one guest for every 0.66 nm² of the boundary, 8.3 Å from its images. Its size is fixed, and its second boundary, whose atoms are held, is 14.4 Å away. The learned potential PET-MAD proposed forms at the boundary from 19 starts. r²SCAN relaxed 4 of those forms, mostly the likeliest to be lowest. The perfect crystal, in a cell of 96 sites, was searched likewise. The starts had the guest both on sites and in holes, and an atom that it replaces goes to the perfect crystal. A guest beside a vacancy wasn't tried, and a large one may lie lower there. Relaxations ran to 0.015 eV/Å, looser than the program's default, on 6 k-points with a Gaussian smearing of 0.25 eV. Each energy is a single point on 29 k-points, at a smearing of 0.15 eV, with a search for lower electronic states, extrapolated to no smearing. In those the program solves a few k-points and interpolates to the rest, which isn't its default, and the search's trials take a coarser mesh. The other cells' meshes are about as dense. The other methods are such single points on r²SCAN's lowest structures, scaled to their own volume of Ru: PBEsol (360 eV, lengths × 0.9954) and RPBE (360 eV, lengths × 1.0116). Neighbours are an element's atoms up to 1.25 times as far as its nearest. A segregation energy is a form's energy less that of the guest's lowest form in the perfect crystal, so a negative one means that the boundary binds it. Whether the guest would dissolve or precipitate isn't tested.", "known_errors": "In our tests on 14 cases in metals, twice the area moved the lowest segregation energy by 0.04 eV on average (6% of the mean size, and at most 0.20 eV), and the change in the work of separation by 0.05 eV on average (5% of the mean size, and at most 0.39 eV). Harder searches on other potentials found a form over 0.05 eV lower, in the bulk or at the boundary, in none of 40 random cases, and on the faces in 1 of 40.", "lab_check": "This sort missed its lab check, of segregation energies in metals. Differences between guests' enthalpies in one metal were off by 0.43 eV, or 139% of their measured size. The median of three of our higher-energy boundaries stood for a polycrystal. Ours is the lowest site's energy at 0 K, while a measurement is made hot, and averages over many sites.", "clean_boundary": {"method": "r²SCAN", "crystal": "hcp", "disorientation_deg": 57.59, "energy_J_m2": 0.591, "excess_volume_A": 0.06, "work_of_separation_J_m2": 5.73, "roomiest_hole_radius_A": 1.89, "roomiest_hole_radius_in_the_bulk_A": 1.89, "repeat_in_coincidence_cells": 1, "found_by": "A search of 1,969 trials on interatomic potentials, ranked by the learned PET-MAD, varied the grains' slide, the boundary's number of atoms and its repeat, at the crystal's composition. r²SCAN relaxed the lowest candidates, and this is the lowest of those that ended soundly, or the simplest that ties with it."}, "in_the_perfect_crystal": [{"form": "in place of Ru", "r²SCAN": {"site_without_the_guest": {"neighbours": "12 Ru at a mean 2.67 Å", "Voronoi_volume_A3": 13.5}, "guest_to_neighbours_A": {"Ru": [2.75, 2.75, 2.75, 2.75, 2.75, 2.75, 2.79, 2.79, 2.79, 2.79, 2.79, 2.79]}, "guest_Voronoi_volume_A3": 15.0, "largest_move_of_the_host_A": 0.11, "guest_Bader_charge_e": 1.47}}], "at_the_boundary": [{"form": "in place of Ru, on the plane (the roomiest site)", "such_places_per_nm2": 7.6, "r²SCAN": {"site_without_the_guest": {"neighbours": "13 Ru at a mean 2.75 Å", "Voronoi_volume_A3": 14.1}, "guest_to_neighbours_A": {"Ru": [2.69, 2.7, 2.7, 2.81, 2.81, 2.84, 2.84, 2.84, 2.84, 2.96, 2.96, 2.96, 2.96]}, "guest_Voronoi_volume_A3": 15.6, "largest_move_of_the_host_A": 0.13, "guest_Bader_charge_e": 1.5, "segregation_energy_eV": -0.77}}, {"form": "in place of Ru, 2.3 Å from the plane", "such_places_per_nm2": 15.21, "r²SCAN": {"site_without_the_guest": {"neighbours": "12 Ru at a mean 2.69 Å", "Voronoi_volume_A3": 13.7}, "guest_to_neighbours_A": {"Ru": [2.59, 2.69, 2.76, 2.76, 2.79, 2.79, 2.83, 2.83, 2.85, 2.85, 2.95, 2.95]}, "guest_Voronoi_volume_A3": 15.5, "largest_move_of_the_host_A": 0.17, "guest_Bader_charge_e": 1.48, "segregation_energy_eV": -0.44}}, {"form": "in place of Ru, 1.9 Å from the plane", "such_places_per_nm2": 15.21, "r²SCAN": {"site_without_the_guest": {"neighbours": "12 Ru at a mean 2.68 Å", "Voronoi_volume_A3": 13.6}, "guest_to_neighbours_A": {"Ru": [2.66, 2.74, 2.74, 2.76, 2.76, 2.8, 2.8, 2.8, 2.84, 2.84, 2.84, 2.84]}, "guest_Voronoi_volume_A3": 15.3, "largest_move_of_the_host_A": 0.19, "guest_Bader_charge_e": 1.47, "segregation_energy_eV": -0.15}}, {"form": "in place of Ru, on the plane (the tightest site)", "such_places_per_nm2": 7.6, "r²SCAN": {"site_without_the_guest": {"neighbours": "11 Ru at a mean 2.61 Å", "Voronoi_volume_A3": 13.0}, "guest_to_neighbours_A": {"Ru": [2.64, 2.64, 2.71, 2.71, 2.72, 2.73, 2.73, 2.73, 2.73, 2.78, 2.78]}, "guest_Voronoi_volume_A3": 14.6, "largest_move_of_the_host_A": 0.13, "guest_Bader_charge_e": 1.41, "segregation_energy_eV": 0.34}}], "lowest_form": {"segregation_energy_eV": {"r²SCAN": -0.77, "PBEsol": -0.79, "RPBE": -0.73}, "agreement": "The methods agree on the sign. In r²SCAN, PBEsol and RPBE the boundary binds the guest. They span 0.06 eV, or 8% of the largest.", "second_code": "On the same structures and the relaxations' k-points, VASP's r²SCAN differs from our DFT code's by -0.001 eV, or 0.1% of the value."}, "cohesion": {"method": "The cell is parted at the weakest cut that was found for the clean boundary (others may be as weak) by 13 Å of vacuum, with a dipole correction, and relaxed. The change in the work of separation is the guest's energy on the faces less that in its lowest form at the boundary (Rice and Wang's measure), so a positive one strengthens it and a negative one embrittles it. This is ideal brittle parting, with no plasticity, and it matters only as far as the guest gathers there. r²SCAN relaxed 3 of the potential's forms on the faces.", "lab_check": "This sort passed its lab check, of the sign of a guest's effect on cohesion in metals. Most of those measurements are loose, and the size of the change is unchecked.", "with_the_guest_in_its_lowest_form_on_or_just_under_either_face": {"form": "in place of Ru, 0.8 Å beyond the outermost plane of a face", "r²SCAN": {"site_without_the_guest": {"neighbours": "8 Ru at a mean 2.63 Å"}, "guest_off_that_site_A": 0.83, "guest_to_neighbours_A": {"Ru": [2.76, 2.9, 2.9, 3.02, 3.02, 3.18, 3.18, 3.33]}, "largest_move_of_the_host_A": 0.14, "guest_Bader_charge_e": 1.6, "change_in_work_function_eV": -0.88, "segregation_energy_eV": -3.63}, "change_in_work_of_separation_eV_per_guest": {"r²SCAN": -2.87, "PBEsol": -2.93, "RPBE": -2.56}, "at_this_coverage": {"r²SCAN": {"J_m2": -0.7, "percent_of_the_clean_work": -12.2}}, "agreement": "The methods agree on the sign. In r²SCAN, PBEsol and RPBE it lowers the work of separation of the boundary. They span 0.37 eV, or 13% of the largest."}, "with_the_guest_left_where_that_cut_finds_it": {"form": "in place of Ru, 0.7 Å beyond the outermost plane of a face", "r²SCAN": {"site_without_the_guest": {"neighbours": "9 Ru at a mean 2.65 Å"}, "guest_off_that_site_A": 1.03, "guest_to_neighbours_A": {"Ru": [2.66, 2.9, 2.9, 2.93, 2.94, 3.19, 3.19]}, "largest_move_of_the_host_A": 0.18, "guest_Bader_charge_e": 1.58, "change_in_work_function_eV": -0.75, "segregation_energy_eV": -3.16}, "change_in_work_of_separation_eV_per_guest": {"r²SCAN": -2.4, "PBEsol": -2.44, "RPBE": -2.13}, "at_this_coverage": {"r²SCAN": {"J_m2": -0.58, "percent_of_the_clean_work": -10.2}}, "agreement": "The methods agree on the sign. In r²SCAN, PBEsol and RPBE it lowers the work of this parting, which isn't the easiest. They span 0.31 eV, or 13% of the largest."}}, "structure": {"about": "The lowest form at the boundary, relaxed in r²SCAN, in Å, from the guest outwards. The boundary is normal to z.", "cell": [[6.76, -4.863, 0.0], [6.76, 4.863, 0.0], [0.0, 0.0, 28.861]], "atoms": "Y 0.00 0.00 0.00; Ru 0.00 2.69 0.00; Ru 1.38 -2.33 0.00; Ru -1.38 -2.33 0.00; Ru -2.81 -0.06 0.00; Ru 2.81 -0.06 0.00; Ru 1.38 1.48 2.00; Ru 1.38 1.48 -2.00; Ru -1.39 1.48 -2.00; Ru -1.39 1.48 2.00; Ru -1.37 -1.20 2.33; Ru 1.37 -1.20 2.33; Ru 1.37 -1.20 -2.33; Ru -1.37 -1.20 -2.33; Ru 2.66 2.54 0.00; Ru -2.66 2.54 0.00; Ru 0.00 -3.44 1.89; Ru 0.00 -3.44 -1.89; Ru 0.00 0.32 3.98; Ru 0.00 0.32 -3.98; Ru 0.00 3.69 -2.31; Ru 0.00 3.69 2.31; Ru 4.04 1.40 1.90; Ru 4.04 1.40 -1.90; Ru -4.05 1.40 -1.90; Ru -4.05 1.40 1.90; Ru -4.04 -1.16 -2.27; Ru 4.04 -1.15 2.27; Ru -4.04 -1.15 2.27; Ru 4.04 -1.15 -2.27; Ru 2.70 0.32 4.01; Ru -2.70 0.32 4.01; Ru 2.70 0.32 -4.01; Ru -2.70 0.32 -4.01; Ru 0.00 -2.31 4.31; Ru 0.00 -2.31 -4.31; Ru 1.35 2.58 4.35; Ru -1.35 2.58 4.35; Ru -1.35 2.58 -4.35; Ru 1.35 2.58 -4.35; Ru 5.39 -0.04 0.00; Ru -5.40 -0.04 0.00; Ru -2.71 -2.29 -4.33; Ru 2.71 -2.29 4.32; Ru -2.71 -2.29 4.32; Ru 2.71 -2.29 -4.33; Ru 1.35 -0.80 6.04; Ru -1.35 -0.80 6.04; Ru 1.35 -0.80 -6.04; Ru -1.35 -0.80 -6.04; Ru 0.00 1.43 6.38; Ru 0.00 1.44 -6.38; Ru 5.40 0.32 4.00; Ru 5.40 0.32 -4.00; Ru -5.40 0.32 -4.00; Ru -5.40 0.32 4.00; Ru -2.70 1.44 -6.39; Ru -2.71 1.44 6.39; Ru 2.71 1.44 6.39; Ru 2.71 1.44 -6.39; Ru 0.00 4.06 6.04; Ru 0.00 4.06 -6.04; Ru 4.06 -0.80 6.04; Ru -4.06 -0.80 6.04; Ru -4.06 -0.80 -6.04; Ru 4.06 -0.80 -6.04; Ru -1.35 -3.42 -6.39; Ru 1.36 -3.42 -6.39; Ru -1.35 -3.42 6.39; Ru 1.35 -3.42 6.39; Ru 0.00 -1.93 8.08; Ru 0.00 -1.93 -8.08; Ru -1.35 0.31 -8.43; Ru 1.35 0.31 -8.43; Ru -1.35 0.31 8.43; Ru 1.35 0.31 8.43; Ru -1.35 2.94 8.08; Ru 1.35 2.94 8.08; Ru -1.35 2.93 -8.08; Ru 1.35 2.93 -8.08; Ru -2.70 -1.93 8.08; Ru -2.70 -1.93 -8.08; Ru 2.70 -1.93 8.08; Ru 2.70 -1.93 -8.08; Ru -4.06 0.31 -8.43; Ru -4.06 0.32 8.43; Ru 4.06 0.31 -8.43; Ru 4.06 0.32 8.43; Ru 0.00 -4.55 -8.43; Ru 0.00 -4.55 8.43; Ru 0.00 1.80 -10.14; Ru 0.00 1.80 10.14; Ru 0.00 -0.81 -10.46; Ru 0.00 -0.82 10.46; Ru -2.70 1.80 -10.14; Ru -2.70 1.80 10.14; Ru 2.70 1.80 -10.14; Ru 2.70 1.80 10.15; Ru 1.35 -3.06 -10.14; Ru -1.35 -3.06 -10.14; Ru -1.35 -3.06 10.14; Ru 1.35 -3.06 10.14; Ru -2.70 -0.82 -10.47; Ru -2.70 -0.82 10.47; Ru 2.71 -0.82 -10.47; Ru 2.71 -0.82 10.47; Ru -5.41 -0.82 -10.47; Ru -5.41 -0.82 10.47; Ru 5.41 -0.82 10.47; Ru 5.41 -0.82 -10.47; Ru 1.35 0.67 -12.16; Ru -1.35 0.67 -12.16; Ru 1.35 0.67 12.16; Ru -1.35 0.67 12.16; Ru -1.35 -1.90 -12.55; Ru 1.35 -1.90 -12.55; Ru -1.35 -1.90 12.55; Ru 1.35 -1.90 12.55; Ru -4.06 0.67 -12.16; Ru -4.06 0.67 12.16; Ru 4.06 0.67 12.16; Ru 4.06 0.67 -12.16; Ru 0.00 -4.19 -12.16; Ru 0.00 -4.19 12.16; Ru 0.00 2.96 -12.55; Ru 0.00 2.96 12.55; Ru -4.05 -1.90 -12.55; Ru -4.05 -1.90 12.55; Ru 4.06 -1.90 -12.55; Ru 4.06 -1.90 12.55; Ru 0.00 -0.47 14.43; Ru -1.35 1.76 14.43; Ru 1.35 1.76 14.43; Ru -2.70 -0.47 14.43; Ru 2.71 -0.47 14.43; Ru 0.00 -3.10 14.43; Ru -4.05 1.76 14.43; Ru 4.06 1.76 14.43; Ru -5.41 -0.47 14.43; Ru 5.41 -0.47 14.43"}, "run_times": ["relaxations with the learned potential PET-MAD, which propose the guest's sites, 3 runs (96 to 140 atoms): 145 to 255 s each on 16 vCPUs (AMD EPYC, Intel Xeon).", "r²SCAN relaxation in our DFT code, 10 runs (96 to 140 atoms): 79 to 1,375 s each on 8 vCPUs (AMD EPYC, AMD EPYC 9755, Intel Xeon).", "r²SCAN single point, with a search for lower electronic states, in our DFT code, 2 runs (96 atoms): 659 to 1,333 s each on 8 vCPUs (AMD EPYC, Intel Xeon).", "PBEsol stresses of the perfect crystal, for its lattice, in our DFT code (2 atoms): 13 s on 16 vCPUs (AMD EPYC).", "PBEsol single point, with a search for lower electronic states, in our DFT code, 2 runs (96 atoms): 295 to 445 s each on 8 vCPUs (AMD EPYC).", "RPBE stresses of the perfect crystal, for its lattice, in our DFT code (2 atoms): 13 s on 16 vCPUs (AMD EPYC).", "RPBE single point, with a search for lower electronic states, in our DFT code, 2 runs (96 atoms): 255 to 458 s each on 8 vCPUs (AMD EPYC).", "r²SCAN single point, with a search for lower electronic states, in our DFT code (140 atoms): 46 s on one H100.", "r²SCAN single point, with a search for lower electronic states, in our DFT code, 6 runs (140 atoms): 880 to 3,500 s each on 16 vCPUs (AMD EPYC, Intel Xeon).", "PBEsol single point, with a search for lower electronic states, in our DFT code (140 atoms): 567 s on 16 vCPUs (Intel Xeon).", "PBEsol single point, with a search for lower electronic states, in our DFT code, 2 runs (140 atoms): 20 to 44 s each on one H200.", "RPBE single point, with a search for lower electronic states, in our DFT code (140 atoms): 509 s on 16 vCPUs (AMD EPYC).", "RPBE single point, with a search for lower electronic states, in our DFT code, 2 runs (140 atoms): 31 to 36 s each on one H200.", "r²SCAN relaxation in our DFT code (140 atoms): 17 s on one H100.", "r²SCAN relaxation in our DFT code, 4 runs (140 to 141 atoms): 438 to 1,638 s each on 16 vCPUs (Intel Xeon, Intel Xeon Platinum 8488C).", "r²SCAN single point, with a search for lower electronic states, in our DFT code (140 atoms): 73 s on one H200.", "PBEsol single point, with a search for lower electronic states, in our DFT code, 2 runs (140 atoms): 35 to 37 s each on one H100.", "RPBE single point, with a search for lower electronic states, in our DFT code, 2 runs (140 atoms): 36 s each on one H100."]}